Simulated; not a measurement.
{"property": "local vibrational modes of a defect", "host": "4H-SiC", "formula": "SiC", "defect": "Si on a site of C paired with Ti on a site of Si", "symbol": "Si_C–Ti_Si", "charge": "-1", "space_group_of_the_host": "P6_3mc", "series": ["Local modes of Si on a site of C paired with another defect, in 4H-SiC", "Local modes of Si_C–Ti_Si in 4H-SiC, by charge", "Local modes of Si_C–Ti_Si(-1) across hosts"], "method": "Every value is calculated by DFT, and not measured, in the plane-wave PAW program VASP 6.6.1, and is in the meta-GGA r²SCAN unless it's under another method's name. The cell has 96 sites, on the lattice of r²SCAN in our DFT code, with one mean-value k-point, a cutoff of 500 eV and the PAW files C_GW_new, Si and Ti_sv_GW. Its charge has a uniform background, and its forces no correction for that. Each run began with a rough one in PBEsol, from neutral atoms, whose mismatch in charge can set off a BRMIX warning there. The form and spin that it starts from were the lowest at this charge in HSE06, in a search of many sites, shapes and spins in our DFT code, on an earlier build, in which this charge is stable for some Fermi levels. That leaves out states whose carrier spreads into the host's bands. Such a search misses a lower form in about 4% of cases. r²SCAN relaxed that start, and moved the light atom (Si#1) by ±0.02 Å along three axes. The other force constants began as the perfect supercell's in r²SCAN, with guessed springs for new bonds. Those that a local mode needs were then calculated, by further moves along it, until at least 95% of it lay along calculated moves. That analysis is by our own code. To compare methods, the screened hybrid HSE06 and the GGAs PBEsol and RPBE were each set to relax the defect in that cell, and to move one light atom there along its stiffest axis. All keep that one lattice. Each method's own would change its values. There is no dispersion term, spin–orbit coupling, temperature or zero-point expansion of the lattice.", "lab_check": "For modes of heavier atoms, r²SCAN passed a check against 45 measured lines in semiconductors, with none in an oxide. It found no mode for one. Its harmonic values of the rest were 2.0% off on average and 9% at worst, and its changes between defects in one host were 8% off, with the right sign in 269 of the 270 that were over 3%. HSE06 was about 2% off, and PBEsol and RPBE 3 to 4% too low. Over both H and heavier atoms, 45 isotope shifts were 4.6% off. Most of the measured lines were read in abstracts, reviews and tables, and no mode in a gap of the host's bands was among them.", "known_error": "In 95 defects in oxides, nitrides and other crystals with wide gaps, a cell of about twice this size changed local modes by 0.5% on average and 2.6% at most, but for one that relaxed otherwise. A 2×2×2 k-mesh changed those of about 120 defects by 0.2% on average and 3% at most. Harder PAW files at 950 eV changed 115 defects' modes by 0.5% on average and 7% at most. Moving every atom changed three defects' by at most 0.2%. A mode near a band's edge can count as local in one cell and not in another, and one can be missed if it's weakly localised, above all in a gap, or if it lies mostly on a displaced neighbour. Under 1,000 cm⁻¹ HSE06's values, which come from its forces, are now and then rough. ", "definitions": "A local mode here lies outside the perfect crystal's phonon bands (over 1% above their top, or in a gap and 2.5% clear of them), and has at least 30% of its kinetic energy on the light atoms and their neighbours. The defect's other atoms may have modes of their own, which are given apart, and only where they were calculated and lie over 2% above the bands. The point group is that of the atoms within about 3 Å of the defect, to 0.05 Å. Modes that it makes degenerate are given as one, at their mean, since the cell's shape and its k-points can split them, and can lower the point group too. Wavenumbers are harmonic unless they're called anharmonic, and are for each element's commonest isotope. Whether a mode shows in infrared absorption or Raman scattering isn't calculated. A light atom's force constants and own wavenumbers are with every other atom held, along its three principal axes, and aren't lines of a spectrum. Its quartiles are those of the wavenumbers among which its kinetic energy along that axis is shared once all atoms move. Inside the host's bands these are rough, since they rest mostly on the perfect crystal's force constants, and are no sharp lines. A small v is a vacancy.", "structure_in_r²SCAN": {"shape": "One Si lies on a 4-fold site of C, with 3 Si at 2.17 Å and 1 Ti at 2.34 Å. One Ti lies 0.73 Å from a 4-fold site of Si, with 4 C at 1.98 to 2.35 Å and 4 Si at 2.34 to 2.64 Å. Those two atoms are 2.34 Å apart.", "point_group": "Cs, but within 0.15 Å of C3v", "atoms_Å": {"Si#1": "0.000 0.000 0.000", "Si#2": "1.692 -0.968 0.945", "Si#3": "-1.697 -0.969 0.941", "Si#4": "-0.002 1.960 0.937", "Ti#5": "0.002 -0.042 -2.344"}, "largest_force_left_eV/Å": 0.004}, "electrons_in_r²SCAN": {"net_spin_μB": 1, "moments_in_the_atoms'_spheres_μB": {"Ti#5": 0.45}, "least_gap_within_one_spin_at_the_k_point_eV": 0.52, "energies_of_other_net_spins_above_it_unrelaxed_eV": {"3 μB": 1.97}}, "top_of_the_host's_phonon_bands_in_r²SCAN": "956 cm⁻¹, from the force constants of a perfect cell of 160 sites. Those lack the long-range field of the longest longitudinal optical waves, which may lie higher, or in a gap. Without that field a gap among the optical bands can also close, and a mode in it then isn't listed.", "local_modes": "In r²SCAN none was found about Si#1, whose motion is shared among the host's own modes, or only weakly localised.", "light_atoms_in_r²SCAN": [{"atom": "Si#1", "neighbours_Å": {"Si#2": 2.166, "Si#3": 2.169, "Si#4": 2.172, "Ti#5": 2.344}, "principal_axes": [{"axis": "-0.76 0.06 -0.64", "force_constant_eV/Å²": 23.3, "own_wavenumber_cm⁻¹": 476, "quartiles_cm⁻¹": [230, 470, 640]}, {"axis": "0.64 -0.08 -0.77", "force_constant_eV/Å²": 23.0, "own_wavenumber_cm⁻¹": 473, "quartiles_cm⁻¹": [240, 470, 620]}, {"axis": "0.10 1.00 -0.03", "force_constant_eV/Å²": 23.0, "own_wavenumber_cm⁻¹": 473, "quartiles_cm⁻¹": [230, 420, 640]}]}], "own_wavenumber_of_Si#1_along_its_stiffest_axis": {"by_method_cm⁻¹": {"r²SCAN": 476, "HSE06": 476, "PBEsol": 454, "RPBE": 463, "r²SCAN on a shifted 2×2×2 k-mesh": 477}, "methods'_range_as_%_of_their_mean": 4.7}, "bonds_by_method_Å": {"mean from Si#1 to Si#2, Si#3 and Si#4": {"r²SCAN": 2.169, "HSE06": 2.171, "PBEsol": 2.186, "RPBE": 2.179, "r²SCAN on a shifted 2×2×2 k-mesh": 2.169}}, "host_crystal": {"primitive_cell_Å": ["3.0779 0.0000 0.0000", "-1.5390 2.6655 0.0000", "0.0000 0.0000 10.0772"], "supercell_matrices": {"96 sites": [[4, 2, 0], [-2, 2, 0], [1, 2, 1]]}}, "run_times": ["r²SCAN relaxation, force constants and local modes, in VASP, in the small cell (96 atoms): 3,724 s on 16 vCPUs (AMD EPYC).", "HSE06 relaxation and displacements, in VASP, in the small cell (96 atoms): 3,849 s on 32 vCPUs (AMD EPYC).", "PBEsol relaxation and displacements, in VASP, in the small cell (96 atoms): 500 s on 16 vCPUs (AMD EPYC).", "RPBE relaxation and displacements, in VASP, in the small cell (96 atoms): 876 s on 16 vCPUs (AMD EPYC).", "r²SCAN relaxation and displacements, in VASP, in the small cell, on a 2×2×2 k-mesh (96 atoms): 3,886 s on 32 vCPUs (AMD EPYC).", "r²SCAN single point at another spin, in VASP, in the small cell (96 atoms): 173 s on 16 vCPUs (AMD EPYC)."]}